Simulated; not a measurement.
{"material": "Pm-3m ScRh₃(110) on Fm-3m Mg₂Si(111)", "family": "metals on semiconductors and insulators", "design": {"substrate": "Mg2Si", "film": "ScRh3", "fit": 1}, "method": "One abrupt interface between two stoichiometric slabs in vacuum, at 0 K, with the film strained to the substrate. Indices are on the axes of each space group's standard setting. Each crystal was relaxed beforehand in r²SCAN+rVV10 in VASP. The learned potential PET-MAD ranked its faces and endings, and with D3 chose the arrangement, and but for magnetic metals and some other magnets set the film's thinning and inner displacements and each slab's far face, which DFT holds as they are. r²SCAN+rVV10 in our DFT code (PAW, 480 eV, dipole correction) relaxed up to 6 Å on each side of the interface, and the same atoms of each slab alone, for up to three pairs of endings. The values are those of the pair with the highest work of separation less the cost of its two cuts, which is the potential's less what the bare slabs gain in DFT. Band edges are those of the unstrained bulk crystals in HSE06, plus any spin–orbit shift from r²SCAN in VASP, lined up by the atoms' potentials in each slab's middle, and followed to the interface along any field there.", "check_against_measurements": {"summary": "The barriers were compared with published measurements on 249 pairs, whatever face was measured and with a pair's two barriers related by its measured gap, and were 0.45 eV off for electrons and 0.53 for holes (root mean square), with the largest misses on wide gaps. Their differences between two substrates under one metal beat predicting none, though for electrons only narrowly without the gaps of over 5 eV, but those between two metals on one substrate didn't: they were 0.44 eV off against 0.38, though 70% of those measured at 0.2 eV or more had the right sign. The works were compared with those of 62 pairs, mostly from liquid drops on ceramics or glass and then raised by 28% (the median by which the solid metals' calculated surface energies exceed their liquids' measured surface tensions), and were 0.76 J/m² too high on average, most of all on nitrides, SiC and diamond, and their differences were worse than predicting none (1.04 against 0.54 J/m²). The dipole is unchecked. Where two metals' barriers were calculated to differ by 0.65 eV or more, the measured difference was typically a third of that, so a ranking of metals is the calculation's, and may not hold in real contacts. The 25 electron barriers that were calculated at 0.6 eV or less, with 1.5 eV or more for holes, were 0.5 eV too low on average. About a fifth of the library was added after this comparison: most of its magnets, ordered alloys and semimetals, every crystal of over 24 atoms, and those with Pr, Nd or a noble gas. Eleven electron barriers with those metals, seven of them Cr's, were then 0.77 eV off, or 0.43 without Cr on BN, which was 2.2 eV too low. Three more were stopped unfinished.", "properties": {"electron barrier": {"bar": "missed, with an error in a change of substrate of 0.63 eV, against a bar of 0.40 and 1.31 for predicting no change", "least_change_taken_as_resolved": "0.65 eV"}, "hole barrier": {"bar": "missed, with an error in a change of substrate of 0.80 eV, against a bar of 0.40 and 1.71 for predicting no change", "least_change_taken_as_resolved": "0.8 eV"}}, "failed": {"a barrier's change between two metals on one substrate": "an error of 0.44 eV, against a bar of 0.40 and 0.38 for predicting no change", "work of separation": "an error in a change of 1.04 J/m², against a bar of 0.45 and 0.54 for predicting no change"}}, "known_limit": "Against measurements of liquid metals on crystals with a gap, this method's works of separation did worse than predicting no change. They are those of ideal, clean faces, and can be many times the measured ones, above all on diamond, SiC and nitrides. Our DFT code often warns that a k-mesh, which is shifted off Γ, lacks the crystal's symmetry. For 107 bulk crystals with that warning, the HSE06 gaps were within 0.1 eV of VASP's. Its effect on the slabs is untested.", "warnings": ["Nothing tests how far the two crystals would react in time, or whether this interface could be grown. Other faces, endings or oxygen contents can give very different values."], "substrate": {"formula": "Mg2Si", "space_group": "Fm-3m", "lattice_lengths_A": [6.322, 6.322, 6.322], "face": "(111)", "cells_in_the_ending": 1, "outer_planes_before_relaxing": "Mg, Si at 0.9 Å, Mg at 1.8 Å", "on_the_relaxed_bare_face": "each element's outermost atom lies at a depth of 0.0 Å for Mg and 0.7 Å for Si", "hse06_gap_eV": 0.54, "r2scan_rvv10_gap_without_spin_orbit_coupling_eV": 0.4, "spin_orbit_coupling_included": false, "bare_ionisation_energy_eV": 3.44, "bare_electron_affinity_eV": 2.9}, "film": {"formula": "ScRh3", "space_group": "Pm-3m", "lattice_lengths_A": [3.891, 3.891, 3.891], "face": "(110)", "cells_in_the_ending": 1, "outer_planes_before_relaxing": "Rh₂, ScRh at 1.4 Å, Rh₂ at 2.8 Å", "on_the_relaxed_bare_face": "each element's outermost atom lies at a depth of 0.0 Å for Rh and 1.2 Å for Sc", "note": "The lattice lengths are the unstrained crystal's, and the bare levels the strained film's.", "bare_work_function_eV": 4.41}, "fit": "4 cells of ScRh₃(110) on 5 of Mg₂Si(111), with [001] along [1-21], in 86.5 Å² and 185 atoms; the film is strained by +1.6% and −0.5% in the plane and +0.0% along its normal", "values": {"electron_barrier_eV": 0.19, "hole_barrier_eV": 0.35, "work_of_separation_J_per_m2": 3.43, "shortest_distance_across_A": 2.31, "interface_dipole_eV": 1.33}, "standard_errors": {}, "definitions": {"electron_barrier_eV": "The substrate's conduction edge less the Fermi level.", "hole_barrier_eV": "The Fermi level less the substrate's valence edge.", "work_of_separation_J_per_m2": "The energy to part the interface into two relaxed slabs, with the film still strained.", "shortest_distance_across_A": "The shortest distance between an atom of the substrate and one of the film.", "interface_dipole_eV": "How far joining raises the film's levels against the substrate's, from where a common vacuum level puts them."}, "search": ["the learned potential PET-MAD, with D3's dispersion, relaxed 32 placings of 2 pairs of endings, and has a work of separation of 3.73 J/m² for this one", "Mg₂Si ends, before relaxing and in one cell of its face, in Mg, Si at 0.9 Å, Mg at 1.8 Å", "ScRh₃ ends, before relaxing and in one cell of its face, in Rh₂, ScRh at 1.4 Å, Rh₂ at 2.8 Å"], "other_endings": ["in the same DFT with ScRh₃ ending in ScRh, Rh₂ at 1.4 Å, ScRh at 2.8 Å, which ranks 1.11 J/m² behind: electron barrier 0.17 eV, hole barrier 0.37 eV, dipole +0.76 eV and work of separation 2.32 J/m², with a bare work function of 3.83 eV for ScRh₃ and Rh–Si nearest across (its joined cell's furthest atom, of Rh, moved 0.83 Å)"], "bonding": "shortest distance across 2.31 Å (Rh–Si, the film's atom first); contacts within 1.17 times their covalent radii and 0.7 Å of both atoms' shortest: Rh–Si 9.2 per nm² at 2.31–2.48 Å, Rh–Mg 31.2 per nm² at 2.52–3.10 Å, Sc–Mg 4.6 per nm² at 2.99–3.16 Å", "structure": {"cell_A": [[0.0, 7.743, 0.0], [-11.175, -3.871, 0.0], [0.0, 0.0, 50.4]], "symbols": "Mg Si Mg Mg Si Mg Mg Si Mg Mg Si Mg Mg Si Mg Mg Si Mg Mg Si Mg Mg Si Mg Mg Si Mg Mg Si Mg Mg Si Mg Mg Si Mg Mg Si Mg Mg Si Mg Mg Si Mg Mg Si Mg Mg Si Mg Mg Si Mg Mg Si Mg Mg Si Mg Mg Si Mg Mg Si Mg Mg Si Mg Mg Si Mg Mg Si Mg Mg Si Mg Mg Si Mg Mg Si Mg Mg Si Mg Mg Si Mg Mg Si Mg Mg Si Mg Mg Si Mg Mg Si Mg Mg Si Mg Sc Rh Rh Rh Sc Rh Rh Rh Sc Rh Rh Rh Sc Rh Rh Rh Sc Rh Rh Rh Sc Rh Rh Rh Sc Rh Rh Rh Sc Rh Rh Rh Sc Rh Rh Rh Sc Rh Rh Rh Sc Rh Rh Rh Sc Rh Rh Rh Sc Rh Rh Rh Sc Rh Rh Rh Sc Rh Rh Rh Sc Rh Rh Rh Sc Rh Rh Rh Sc Rh Rh Rh Sc Rh Rh Rh Sc Rh Rh Rh", "substrate_atoms": 105, "positions_from_the_learned_potential_A": [[-8.94, 2.58, 6.79], [-8.94, 0.0, 7.47], [-6.7, 1.29, 8.46], [-8.94, 0.0, 10.24], [-6.7, 1.29, 11.17], [-8.94, 2.58, 12.07], [-6.71, 1.29, 13.9], [-8.94, 2.58, 14.81], [-8.94, 0.0, 15.72], [-8.94, 2.58, 17.54], [-8.94, 0.0, 18.46], [-6.71, 1.29, 19.37], [-8.94, 0.0, 21.19], [-6.71, 1.29, 22.11], [-8.94, 2.58, 23.02], [-6.71, 1.29, 24.84], [-8.97, 2.57, 25.77], [-8.97, -0.0, 26.75], [-8.91, 2.53, 28.57], [-8.7, 0.05, 29.58], [-6.34, 1.38, 30.21], [-4.47, 2.58, 6.79], [-4.47, 0.0, 7.47], [-2.23, 1.29, 8.46], [-4.47, 0.0, 10.24], [-2.23, 1.29, 11.17], [-4.47, 2.58, 12.07], [-2.24, 1.29, 13.9], [-4.47, 2.58, 14.81], [-4.47, 0.0, 15.72], [-4.47, 2.58, 17.54], [-4.47, 0.0, 18.46], [-2.24, 1.29, 19.37], [-4.47, 0.0, 21.19], [-2.24, 1.29, 22.11], [-4.47, 2.58, 23.02], [-2.24, 1.29, 24.84], [-4.45, 2.59, 25.68], [-4.44, -0.01, 26.51], [-4.49, 2.59, 28.3], [-4.51, -0.05, 29.09], [-2.41, 1.28, 29.94], [-6.71, -1.29, 6.79], [-6.71, 3.87, 7.47], [-4.47, 5.16, 8.46], [-6.7, 3.87, 10.24], [-4.47, 5.16, 11.17], [-6.71, -1.29, 12.07], [-4.47, 5.16, 13.9], [-6.71, -1.29, 14.81], [-6.71, 3.87, 15.72], [-6.71, -1.29, 17.54], [-6.71, 3.87, 18.46], [-4.47, 5.16, 19.37], [-6.71, 3.87, 21.19], [-4.47, 5.16, 22.11], [-6.71, -1.29, 23.02], [-4.47, 5.16, 24.84], [-6.73, -1.28, 25.68], [-6.74, 3.86, 26.52], [-6.69, -1.28, 28.31], [-6.67, 3.82, 29.11], [-4.86, 5.28, 30.23], [-11.18, -1.29, 6.79], [-11.18, -3.87, 7.47], [-8.94, -2.58, 8.46], [-11.17, -3.87, 10.24], [-8.94, -2.58, 11.17], [-0.0, 2.58, 12.07], [-8.94, -2.58, 13.9], [0.0, 2.58, 14.81], [0.0, 0.0, 15.72], [0.0, 2.58, 17.54], [0.0, 0.0, 18.46], [-8.94, -2.58, 19.37], [0.0, 0.0, 21.19], [-8.94, -2.58, 22.11], [0.0, 2.58, 23.02], [-8.94, -2.58, 24.84], [-11.18, -1.28, 25.84], [-11.17, -3.85, 26.76], [-0.0, 2.62, 28.76], [-0.01, 0.0, 29.53], [-8.77, -2.6, 29.94], [-2.23, 6.45, 6.79], [-2.23, 3.87, 7.47], [-11.17, 1.29, 8.46], [-2.23, 3.87, 10.24], [-11.17, 1.29, 11.17], [-2.24, 6.45, 12.07], [-0.0, 5.16, 13.9], [-2.24, 6.45, 14.81], [-2.24, 3.87, 15.72], [-2.24, 6.45, 17.54], [-2.24, 3.87, 18.46], [-0.0, 5.16, 19.37], [-2.24, 3.87, 21.19], [0.0, 5.16, 22.11], [-2.24, 6.45, 23.02], [0.0, 5.16, 24.84], [-2.21, 6.44, 25.76], [-2.21, 3.86, 26.74], [-2.27, 6.4, 28.55], [-2.5, 3.93, 29.58], [-0.01, 5.16, 30.22], [-2.82, 1.32, 43.61], [-0.02, 1.32, 43.58], [-1.41, 7.12, 42.36], [-4.23, -0.62, 42.35], [-5.62, 1.32, 40.94], [-2.82, 1.32, 41.0], [-4.21, -0.62, 39.6], [-1.43, 7.13, 39.6], [-2.82, 1.32, 38.23], [-5.62, 1.32, 38.23], [-1.43, 7.13, 36.86], [-4.22, -0.62, 36.86], [-5.62, 1.32, 35.5], [-2.82, 1.33, 35.52], [-4.22, -0.61, 34.12], [-1.45, 7.08, 34.11], [-2.8, 1.36, 32.87], [-5.67, 1.36, 32.78], [-1.41, 7.12, 31.35], [-4.21, -0.32, 31.36], [-8.4, -2.55, 43.61], [-5.61, 5.19, 43.58], [-7.0, 3.25, 42.36], [-9.82, 3.25, 42.35], [-0.03, 1.32, 40.94], [-8.41, -2.56, 41.0], [-9.8, 3.25, 39.6], [-7.02, 3.25, 39.6], [-8.41, -2.55, 38.23], [-0.03, 1.32, 38.23], [-7.02, 3.26, 36.86], [-9.81, 3.25, 36.86], [-0.03, 1.3, 35.46], [-8.42, -2.55, 35.52], [-9.79, 3.21, 34.12], [-7.02, 3.26, 34.12], [-8.44, -2.51, 32.88], [-0.03, 1.22, 32.71], [-7.0, 3.53, 31.37], [-9.8, 3.26, 31.35], [-2.82, 5.19, 43.61], [-0.02, 5.19, 43.58], [-1.41, 3.25, 42.36], [-4.23, 3.25, 42.35], [-5.62, 5.19, 40.94], [-2.82, 5.19, 41.0], [-4.21, 3.25, 39.6], [-1.43, 3.25, 39.6], [-2.82, 5.19, 38.23], [-5.62, 5.19, 38.23], [-1.43, 3.26, 36.86], [-4.22, 3.25, 36.86], [-5.62, 5.19, 35.5], [-2.83, 5.18, 35.45], [-4.25, 3.26, 34.09], [-1.41, 3.27, 34.13], [-2.85, 5.13, 32.63], [-5.57, 5.23, 32.79], [-1.3, 3.2, 31.4], [-4.18, 3.01, 31.11], [-8.4, 1.32, 43.61], [-5.61, 1.32, 43.58], [-7.0, -0.62, 42.36], [-9.82, -0.62, 42.35], [-0.03, 5.19, 40.94], [-8.41, 1.32, 41.0], [-9.8, -0.62, 39.6], [-7.02, -0.62, 39.6], [-8.41, 1.32, 38.23], [-0.03, 5.19, 38.23], [-7.02, -0.62, 36.86], [-9.81, -0.62, 36.86], [-0.03, 5.19, 35.52], [-8.4, 1.31, 35.45], [-9.82, -0.6, 34.13], [-6.99, -0.61, 34.09], [-8.39, 1.25, 32.62], [-0.03, 5.19, 32.82], [-7.04, -0.85, 31.16], [-9.91, -0.69, 31.39]], "relaxed_positions_A": [[-8.94, 2.58, 6.79], [-8.94, 0.0, 7.47], [-6.7, 1.29, 8.46], [-8.94, 0.0, 10.24], [-6.7, 1.29, 11.17], [-8.94, 2.58, 12.07], [-6.71, 1.29, 13.9], [-8.94, 2.58, 14.81], [-8.94, 0.0, 15.72], [-8.94, 2.58, 17.54], [-8.94, 0.0, 18.46], [-6.71, 1.29, 19.37], [-8.94, 0.0, 21.19], [-6.71, 1.29, 22.11], [-8.94, 2.58, 23.02], [-6.71, 1.29, 24.84], [-8.96, 2.56, 25.77], [-8.96, -0.01, 26.74], [-8.93, 2.52, 28.58], [-8.72, 0.03, 29.6], [-6.35, 1.4, 30.25], [-4.47, 2.58, 6.79], [-4.47, 0.0, 7.47], [-2.23, 1.29, 8.46], [-4.47, 0.0, 10.24], [-2.23, 1.29, 11.17], [-4.47, 2.58, 12.07], [-2.24, 1.29, 13.9], [-4.47, 2.58, 14.81], [-4.47, 0.0, 15.72], [-4.47, 2.58, 17.54], [-4.47, 0.0, 18.46], [-2.24, 1.29, 19.37], [-4.47, 0.0, 21.19], [-2.24, 1.29, 22.11], [-4.47, 2.58, 23.02], [-2.24, 1.29, 24.84], [-4.46, 2.59, 25.69], [-4.44, -0.02, 26.54], [-4.49, 2.58, 28.33], [-4.49, -0.04, 29.16], [-2.4, 1.28, 29.99], [-6.71, -1.29, 6.79], [-6.71, 3.87, 7.47], [-4.47, 5.16, 8.46], [-6.7, 3.87, 10.24], [-4.47, 5.16, 11.17], [-6.71, -1.29, 12.07], [-4.47, 5.16, 13.9], [-6.71, -1.29, 14.81], [-6.71, 3.87, 15.72], [-6.71, -1.29, 17.54], [-6.71, 3.87, 18.46], [-4.47, 5.16, 19.37], [-6.71, 3.87, 21.19], [-4.47, 5.16, 22.11], [-6.71, -1.29, 23.02], [-4.47, 5.16, 24.84], [-6.72, -1.28, 25.69], [-6.74, 3.86, 26.54], [-6.7, -1.28, 28.34], [-6.68, 3.83, 29.16], [-4.85, 5.28, 30.26], [-11.18, -1.29, 6.79], [-11.18, -3.87, 7.47], [-8.94, -2.58, 8.46], [-11.17, -3.87, 10.24], [-8.94, -2.58, 11.17], [0.0, 2.58, 12.07], [-8.94, -2.58, 13.9], [0.0, 2.58, 14.81], [0.0, 0.0, 15.72], [0.0, 2.58, 17.54], [0.0, 0.0, 18.46], [-8.94, -2.58, 19.37], [0.0, 0.0, 21.19], [-8.94, -2.58, 22.11], [0.0, 2.58, 23.02], [-8.94, -2.58, 24.84], [-11.18, -1.29, 25.86], [-11.17, -3.87, 26.77], [-0.01, 2.6, 28.76], [-0.01, -0.02, 29.54], [-8.78, -2.6, 29.99], [-2.23, 6.45, 6.79], [-2.23, 3.87, 7.47], [-11.17, 1.29, 8.46], [-2.23, 3.87, 10.24], [-11.17, 1.29, 11.17], [-2.24, 6.45, 12.07], [0.0, 5.16, 13.9], [-2.24, 6.45, 14.81], [-2.24, 3.87, 15.72], [-2.24, 6.45, 17.54], [-2.24, 3.87, 18.46], [0.0, 5.16, 19.37], [-2.24, 3.87, 21.19], [0.0, 5.16, 22.11], [-2.24, 6.45, 23.02], [0.0, 5.16, 24.84], [-2.21, 6.44, 25.77], [-2.22, 3.86, 26.74], [-2.26, 6.4, 28.57], [-2.48, 3.91, 29.59], [-0.01, 5.17, 30.27], [-2.81, 1.33, 43.66], [-0.02, 1.33, 43.64], [-1.41, 7.13, 42.41], [-4.22, -0.61, 42.41], [-5.61, 1.33, 40.99], [-2.82, 1.33, 41.06], [-4.21, -0.61, 39.66], [-1.43, 7.14, 39.66], [-2.82, 1.33, 38.29], [-5.61, 1.33, 38.29], [-1.42, 7.14, 36.92], [-4.21, -0.61, 36.92], [-5.59, 1.33, 35.53], [-2.81, 1.33, 35.6], [-4.2, -0.63, 34.17], [-1.46, 7.08, 34.19], [-2.8, 1.38, 32.96], [-5.67, 1.37, 32.83], [-1.38, 7.16, 31.43], [-4.2, -0.33, 31.44], [-8.4, -2.54, 43.66], [-5.6, 5.2, 43.64], [-6.99, 3.26, 42.41], [-9.81, 3.26, 42.41], [-0.03, 1.33, 40.99], [-8.4, -2.55, 41.06], [-9.8, 3.26, 39.66], [-7.01, 3.26, 39.66], [-8.41, -2.54, 38.29], [-0.02, 1.33, 38.29], [-7.01, 3.27, 36.92], [-9.8, 3.26, 36.92], [-0.02, 1.32, 35.49], [-8.41, -2.54, 35.6], [-9.77, 3.21, 34.19], [-7.03, 3.24, 34.17], [-8.43, -2.49, 32.96], [-0.03, 1.27, 32.79], [-7.01, 3.54, 31.44], [-9.83, 3.3, 31.44], [-2.81, 5.2, 43.66], [-0.02, 5.2, 43.64], [-1.41, 3.26, 42.41], [-4.22, 3.26, 42.41], [-5.61, 5.2, 40.99], [-2.82, 5.2, 41.06], [-4.21, 3.26, 39.66], [-1.43, 3.26, 39.66], [-2.82, 5.2, 38.29], [-5.61, 5.2, 38.29], [-1.42, 3.27, 36.92], [-4.21, 3.26, 36.92], [-5.63, 5.19, 35.53], [-2.83, 5.2, 35.53], [-4.23, 3.28, 34.17], [-1.44, 3.29, 34.19], [-2.83, 5.13, 32.67], [-5.55, 5.24, 32.83], [-1.31, 3.21, 31.46], [-4.17, 3.03, 31.17], [-8.4, 1.33, 43.66], [-5.6, 1.33, 43.64], [-6.99, -0.61, 42.41], [-9.81, -0.61, 42.41], [-0.03, 5.2, 40.99], [-8.4, 1.33, 41.06], [-9.8, -0.61, 39.66], [-7.01, -0.61, 39.66], [-8.41, 1.33, 38.29], [-0.02, 5.2, 38.29], [-7.01, -0.61, 36.92], [-9.8, -0.61, 36.92], [-0.03, 5.19, 35.57], [-8.39, 1.33, 35.53], [-9.78, -0.58, 34.19], [-7.0, -0.59, 34.17], [-8.4, 1.26, 32.66], [-0.02, 5.21, 32.87], [-7.05, -0.83, 31.21], [-9.91, -0.68, 31.46]], "largest_force_eV_per_A": 0.024}, "run_times": ["structure search with the learned potential PET-MAD and D3 (185 atoms): 474 s on 16 vCPUs (AMD EPYC).", "r²SCAN+rVV10 potentials and edges of a bulk crystal in our DFT code (3 atoms): 5 s on 16 vCPUs (AMD EPYC).", "HSE06 band edges of a bulk crystal in our DFT code (3 atoms): 7 s on 16 vCPUs (AMD EPYC).", "r²SCAN+rVV10 relaxation of a slab in our DFT code, 5 runs (80 to 185 atoms): 100 to 1,079 s each on 16 vCPUs (AMD EPYC, Intel Xeon).", "r²SCAN+rVV10 single point of a slab in our DFT code, 2 runs (185 atoms): 316 to 463 s each on 60 vCPUs (Intel Xeon).", "r²SCAN+rVV10 single point of a slab in our DFT code, 3 runs (80 to 105 atoms): 119 to 226 s each on 16 vCPUs (Intel Xeon)."]}